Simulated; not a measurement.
{"series": "The (110) films of RuAl (CsCl type), with Cl on the upper face", "what_changes": "the thickness", "about": "These values are gathered from the members' own records, and the series may have further members that aren't given here. A pair of members is compared in the methods that have both. The methods disagree on it if two put it in opposite orders, each by more than any stated margin, and it's otherwise too close to tell if one is within that margin. Signs are counted likewise. A percentage is null where the mean size is within the margin. Agreement between methods doesn't show that they're right.", "quantities": [{"quantity": "the ballistic conductance per area along [001], in 1/(fΩ m²)", "methods_and_checks": ["Plane-wave DFT in VASP, for perfect, free-standing cuts through the crystal, relaxed in r²SCAN, and scaled to each other method's lattice. The cover has one atom in each repeat of the bare film, or 7.9 per nm². It's perfectly ordered, so it changes the bands but scatters nothing. Its atoms lie 3.0 Å apart, in rows that are 4.2 Å apart and run at 0° to [001] and 90° to [1-10]. Sizes are nominal. The ballistic conductance counts the open channels at 300 K, and isn't a resistivity. It hasn't been checked against measurements."], "members": [{"member": "0.63 nm, of Al3Ru3Cl", "note": "It has moments in r²SCAN, unlike the bulk in these runs. r²SCAN tends to overestimate a metal's moments, so they may be too large or spurious. The methods differ by over half on the largest moment, which is part of their spread. Cl atoms this close in their rows probably repel one another, so they bind more weakly than in a sparser cover, and their overlap may be much of the change in conductance.", "r²SCAN": 0.868, "PBEsol": 0.961, "RPBE": 0.912}, {"member": "1.05 nm, of Al5Ru5Cl", "note": "It has moments in r²SCAN, unlike the bulk in these runs. r²SCAN tends to overestimate a metal's moments, so they may be too large or spurious. The methods differ by over half on the largest moment, which is part of their spread. Cl atoms this close in their rows probably repel one another, so they bind more weakly than in a sparser cover, and their overlap may be much of the change in conductance.", "r²SCAN": 1.11, "PBEsol": 1.18, "RPBE": 1.14}], "agreement": {"margin": 0.04, "all methods": {"on_each_member's_sign": {"agree": 2, "disagree": 0}, "on_each_pair's_order": {"agree": 1, "disagree": 0}}, "PBEsol against r²SCAN": {"on_each_member's_sign": {"agree": 2, "disagree": 0}, "on_each_pair's_order": {"agree": 1, "disagree": 0}, "mean_difference": 0.0815, "mean_absolute_difference_as_percent_of_the_mean_size": 8.2, "mean_absolute_difference_in_changes_between_members_as_percent_of_their_mean_size": 9.5}, "RPBE against r²SCAN": {"on_each_member's_sign": {"agree": 2, "disagree": 0}, "on_each_pair's_order": {"agree": 1, "disagree": 0}, "mean_difference": 0.037, "mean_absolute_difference_as_percent_of_the_mean_size": 3.7, "mean_absolute_difference_in_changes_between_members_as_percent_of_their_mean_size": 5.8}}}, {"quantity": "the ballistic conductance per area along [1-10], in 1/(fΩ m²)", "methods_and_checks": ["Plane-wave DFT in VASP, for perfect, free-standing cuts through the crystal, relaxed in r²SCAN, and scaled to each other method's lattice. The cover has one atom in each repeat of the bare film, or 7.9 per nm². It's perfectly ordered, so it changes the bands but scatters nothing. Its atoms lie 3.0 Å apart, in rows that are 4.2 Å apart and run at 0° to [001] and 90° to [1-10]. Sizes are nominal. The ballistic conductance counts the open channels at 300 K, and isn't a resistivity. It hasn't been checked against measurements."], "members": [{"member": "0.63 nm, of Al3Ru3Cl", "note": "It has moments in r²SCAN, unlike the bulk in these runs. r²SCAN tends to overestimate a metal's moments, so they may be too large or spurious. The methods differ by over half on the largest moment, which is part of their spread. Cl atoms this close in their rows probably repel one another, so they bind more weakly than in a sparser cover, and their overlap may be much of the change in conductance.", "r²SCAN": 0.44, "PBEsol": 0.513, "RPBE": 0.492}, {"member": "1.05 nm, of Al5Ru5Cl", "note": "It has moments in r²SCAN, unlike the bulk in these runs. r²SCAN tends to overestimate a metal's moments, so they may be too large or spurious. The methods differ by over half on the largest moment, which is part of their spread. Cl atoms this close in their rows probably repel one another, so they bind more weakly than in a sparser cover, and their overlap may be much of the change in conductance.", "r²SCAN": 0.75, "PBEsol": 0.778, "RPBE": 0.758}], "agreement": {"margin": 0.04, "all methods": {"on_each_member's_sign": {"agree": 2, "disagree": 0}, "on_each_pair's_order": {"agree": 1, "disagree": 0}}, "PBEsol against r²SCAN": {"on_each_member's_sign": {"agree": 2, "disagree": 0}, "on_each_pair's_order": {"agree": 1, "disagree": 0}, "mean_difference": 0.0505, "mean_absolute_difference_as_percent_of_the_mean_size": 8.5, "mean_absolute_difference_in_changes_between_members_as_percent_of_their_mean_size": 14.5}, "RPBE against r²SCAN": {"on_each_member's_sign": {"agree": 2, "disagree": 0}, "on_each_pair's_order": {"agree": 1, "disagree": 0}, "mean_difference": 0.03, "mean_absolute_difference_as_percent_of_the_mean_size": 5.0, "mean_absolute_difference_in_changes_between_members_as_percent_of_their_mean_size": 14.2}}}, {"quantity": "the adsorption energy over half a molecule, in eV", "methods_and_checks": ["Plane-wave DFT in VASP, for perfect, free-standing cuts through the crystal, relaxed in r²SCAN, and scaled to each other method's lattice. The cover has one atom in each repeat of the bare film, or 7.9 per nm². It's perfectly ordered, so it changes the bands but scatters nothing. Its atoms lie 3.0 Å apart, in rows that are 4.2 Å apart and run at 0° to [001] and 90° to [1-10]. Sizes are nominal. The ballistic conductance counts the open channels at 300 K, and isn't a resistivity. It hasn't been checked against measurements."], "members": [{"member": "0.63 nm, of Al3Ru3Cl", "note": "It has moments in r²SCAN, unlike the bulk in these runs. r²SCAN tends to overestimate a metal's moments, so they may be too large or spurious. The methods differ by over half on the largest moment, which is part of their spread. Cl atoms this close in their rows probably repel one another, so they bind more weakly than in a sparser cover, and their overlap may be much of the change in conductance.", "r²SCAN": -2.11, "PBEsol": -2.0, "RPBE": -1.55}, {"member": "1.05 nm, of Al5Ru5Cl", "note": "It has moments in r²SCAN, unlike the bulk in these runs. r²SCAN tends to overestimate a metal's moments, so they may be too large or spurious. The methods differ by over half on the largest moment, which is part of their spread. Cl atoms this close in their rows probably repel one another, so they bind more weakly than in a sparser cover, and their overlap may be much of the change in conductance.", "r²SCAN": -2.05, "PBEsol": -1.95, "RPBE": -1.51}], "agreement": {"margin": 0.03, "all methods": {"on_each_member's_sign": {"agree": 2, "disagree": 0}, "on_each_pair's_order": {"agree": 1, "disagree": 0}}, "PBEsol against r²SCAN": {"on_each_member's_sign": {"agree": 2, "disagree": 0}, "on_each_pair's_order": {"agree": 1, "disagree": 0}, "mean_difference": 0.105, "mean_absolute_difference_as_percent_of_the_mean_size": 5.0, "mean_absolute_difference_in_changes_between_members_as_percent_of_their_mean_size": 16.7}, "RPBE against r²SCAN": {"on_each_member's_sign": {"agree": 2, "disagree": 0}, "on_each_pair's_order": {"agree": 1, "disagree": 0}, "mean_difference": 0.55, "mean_absolute_difference_as_percent_of_the_mean_size": 26.4, "mean_absolute_difference_in_changes_between_members_as_percent_of_their_mean_size": 33.3}}}]}